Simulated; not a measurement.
{"series": "Single impacts of Ar at 25 eV on bare TiN(100), after 11.2 exchanges per nm² of N for 2 O, along the normal", "what_changes": "the aim", "about": "These values are gathered from the members' own records, and the series may have further members that aren't given here. A pair of members is compared in the methods that have both. The methods disagree on it if two put it in opposite orders, each by more than any stated margin, and it's otherwise too close to tell if one is within that margin. Signs are counted likewise. A percentage is null where the mean size is within the margin. Agreement between methods doesn't show that they're right.", "quantities": [{"quantity": "the share of its energy that the projectile takes away, in %", "methods_and_checks": ["Each value is from one trajectory of a neutral atom into a slab at rest, by Born–Oppenheimer dynamics in VASP in the functional that is named. It hasn't been checked against measurements. The periodic cells are small, which can change what leaves and the damage. Such cells were tested against much larger ones with Ar, on a learned potential. Where either cell lost an atom off its top, both lost as many in about 70%. The counts of broken bonds differed by 28% of their mean. Bonds are judged by distance."], "members": [{"member": "a point 0.1 Å from the highest Ti atom", "note": "In r²SCAN: The Ar is reflected, and keeps 2.81 eV (11.2% of its energy). Nothing else leaves within 540 fs. No bond is left broken or new.", "r²SCAN": 11.2}, {"member": "point 1 of an evenly scattered sequence", "note": "In r²SCAN: The Ar is reflected, and keeps 2.71 eV (10.8% of its energy). Nothing else leaves within 325 fs. No bond is left broken or new.", "r²SCAN": 10.8}]}, {"quantity": "the projectile's greatest depth beneath the host's highest atom, in Å", "methods_and_checks": ["Each value is from one trajectory of a neutral atom into a slab at rest, by Born–Oppenheimer dynamics in VASP in the functional that is named. It hasn't been checked against measurements."], "members": [{"member": "a point 0.1 Å from the highest Ti atom", "r²SCAN": -1.33}, {"member": "point 1 of an evenly scattered sequence", "r²SCAN": -0.54}]}, {"quantity": "the greatest kinetic energy of any of the slab's atoms, in eV", "methods_and_checks": ["Each value is from one trajectory of a neutral atom into a slab at rest, by Born–Oppenheimer dynamics in VASP in the functional that is named. It hasn't been checked against measurements."], "members": [{"member": "a point 0.1 Å from the highest Ti atom", "r²SCAN": 12.34}, {"member": "point 1 of an evenly scattered sequence", "r²SCAN": 8.46}]}, {"quantity": "the potential energy at the step with the greatest force on the projectile, in eV", "methods_and_checks": ["Single points in VASP on structures from one r²SCAN trajectory for each member, counted from the slab at rest and the projectile far away. All the methods share those structures, and what an impact leaves is partly chance, so their agreement doesn't make a jump between members a trend. No such energy has been checked against a measurement."], "members": [{"member": "a point 0.1 Å from the highest Ti atom", "r²SCAN": 15.82, "r²SCAN+rVV10": 15.65, "PBEsol": 15.01, "RPBE": 16.42}, {"member": "point 1 of an evenly scattered sequence", "r²SCAN": 13.29, "r²SCAN+rVV10": 13.08, "PBEsol": 12.48, "RPBE": 14.07}], "agreement": {"margin": 0.2, "all methods": {"on_each_member's_sign": {"agree": 2, "disagree": 0}, "on_each_pair's_order": {"agree": 1, "disagree": 0}}, "r²SCAN+rVV10 against r²SCAN": {"on_each_member's_sign": {"agree": 2, "disagree": 0}, "on_each_pair's_order": {"agree": 1, "disagree": 0}, "mean_difference": -0.19, "mean_absolute_difference_as_percent_of_the_mean_size": 1.3, "mean_absolute_difference_in_changes_between_members_as_percent_of_their_mean_size": 1.6}, "PBEsol against r²SCAN": {"on_each_member's_sign": {"agree": 2, "disagree": 0}, "on_each_pair's_order": {"agree": 1, "disagree": 0}, "mean_difference": -0.81, "mean_absolute_difference_as_percent_of_the_mean_size": 5.6, "mean_absolute_difference_in_changes_between_members_as_percent_of_their_mean_size": 0.0}, "RPBE against r²SCAN": {"on_each_member's_sign": {"agree": 2, "disagree": 0}, "on_each_pair's_order": {"agree": 1, "disagree": 0}, "mean_difference": 0.69, "mean_absolute_difference_as_percent_of_the_mean_size": 4.7, "mean_absolute_difference_in_changes_between_members_as_percent_of_their_mean_size": 7.1}}}]}